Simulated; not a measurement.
{"material": "P-3m1 CaMg₂N₂(10-11) on P4/mmm K₂PdCl₄(001)", "family": "junctions of semiconductors and insulators", "design": {"substrate": "K2PdCl4", "film": "CaMg2N2", "fit": 1}, "method": "One abrupt interface between two stoichiometric slabs in vacuum, at 0 K, with the film strained to the substrate. Indices are on the axes of each space group's standard setting. Each crystal was relaxed beforehand in r²SCAN+rVV10 in VASP. The learned potential PET-MAD ranked its faces and endings, and with D3 chose the arrangement, and but for magnetic metals and some other magnets set the film's thinning and inner displacements and each slab's far face, which DFT holds as they are. r²SCAN+rVV10 in our DFT code (PAW, 480 eV, dipole correction) relaxed up to 6 Å on each side of the interface, and the same atoms of each slab alone, for up to three pairs of endings. The values are those of the pair with the highest work of separation less the cost of its two cuts, which is the potential's less what the bare slabs gain in DFT. Band edges are those of the unstrained bulk crystals in HSE06, plus any spin–orbit shift from r²SCAN in VASP, lined up by the atoms' potentials in each slab's middle, and followed to the interface along any field there.", "check_against_measurements": {"summary": "The valence offsets were compared with published measurements on 103 pairs, whatever face was measured, and the conduction offsets on 40, many of them derived from measured gaps. They were 0.91 and 0.93 eV off (root mean square). Half of the valence offsets were within 0.38 eV, but 19 missed by over 1 eV, and the worst by 3.9 eV. Sorted afterwards, those with a face that is said to be made neutral by a partly filled plane, or with a warning of a field, did no better than predicting no change, and those with a gap of over 6 eV were about 1.2 eV off. The work and the dipole are unchecked. About a fifth of the library was added after this comparison: most of its magnets, ordered alloys and semimetals, every crystal of over 24 atoms, and those with Pr, Nd or a noble gas.", "properties": {"valence offset": {"bar": "missed, with a mean error in a change of 0.92 eV, against a bar of 0.35 and 1.76 for predicting no change", "least_change_taken_as_resolved": "0.95 eV"}, "conduction offset": {"bar": "missed, with a mean error in a change of 0.70 eV, against a bar of 0.35 and 1.42 for predicting no change", "least_change_taken_as_resolved": "0.95 eV"}}}, "warnings": ["Nothing tests how far the two crystals would react in time, or whether this interface could be grown. Other faces, endings or oxygen contents can give very different values."], "caution": "Some of these results are doubtful; see the notes after them.", "substrate": {"formula": "K2PdCl4", "space_group": "P4/mmm", "lattice_lengths_A": [7.004, 7.004, 4.011], "face": "(001)", "cells_in_the_ending": 1, "outer_planes_before_relaxing": "K, PdCl₄ at 2.0 Å (the cut goes through a plane of K₂, and leaves it partly filled, with K)", "on_the_relaxed_bare_face": "each element's outermost atom lies at a depth of 0.0 Å for K, 1.6 Å for Cl and 1.7 Å for Pd", "hse06_gap_eV": 3.05, "r2scan_rvv10_gap_without_spin_orbit_coupling_eV": 1.65, "spin_orbit_coupling_included": true, "bare_ionisation_energy_eV": 5.07, "bare_electron_affinity_eV": 2.02}, "film": {"formula": "CaMg2N2", "space_group": "P-3m1", "lattice_lengths_A": [3.523, 3.523, 6.041], "face": "(10-11)", "cells_in_the_ending": 1, "outer_planes_before_relaxing": "Mg, CaN at 0.7 Å, N at 1.0 Å, Mg at 1.7 Å", "on_the_relaxed_bare_face": "each element's outermost atom lies at a depth of 0.0 Å for Mg, 0.5 Å for N and 0.6 Å for Ca", "note": "The lattice lengths are the unstrained crystal's, and the bare levels the strained film's.", "hse06_gap_eV": 3.31, "r2scan_rvv10_gap_without_spin_orbit_coupling_eV": 2.78, "spin_orbit_coupling_included": false, "bare_ionisation_energy_eV": 3.93, "bare_electron_affinity_eV": 0.62}, "fit": "4 cells of CaMg₂N₂(10-11) on 2 of K₂PdCl₄(001), with [1-210] along [100], in 98.1 Å² and 210 atoms; the film is strained by +3.5% and −0.6% in the plane and −0.6% along its normal", "values": {"valence_offset_eV": 2.04, "conduction_offset_eV": 2.3, "work_of_separation_J_per_m2": 0.43, "shortest_distance_across_A": 2.56, "interface_dipole_eV": 0.91, "alignment": "staggered (type II), with the lower conduction edge in K₂PdCl₄ and the higher valence edge in CaMg₂N₂"}, "standard_errors": {"valence_offset_eV": 0.2, "conduction_offset_eV": 0.2, "interface_dipole_eV": 0.2}, "definitions": {"valence_offset_eV": "The film's valence edge less the substrate's.", "conduction_offset_eV": "The film's conduction edge less the substrate's.", "work_of_separation_J_per_m2": "The energy to part the interface into two relaxed slabs, with the film still strained.", "shortest_distance_across_A": "The shortest distance between an atom of the substrate and one of the film.", "interface_dipole_eV": "How far joining raises the film's levels against the substrate's, from where a common vacuum level puts them.", "standard_errors": "Rough allowances for tied endings, a field in a slab, charge in r²SCAN's bands or a semimetal's gap on the k-mesh. They aren't statistical, and leave out the method's own error."}, "search": ["the learned potential PET-MAD, with D3's dispersion, relaxed 32 placings, and has a work of separation of 0.74 J/m² for this one", "K₂PdCl₄ ends, before relaxing and in one cell of its face, in K, PdCl₄ at 2.0 Å (the cut goes through a plane of K₂, and leaves it partly filled, with K)", "CaMg₂N₂ ends, before relaxing and in one cell of its face, in Mg, CaN at 0.7 Å, N at 1.0 Å, Mg at 1.7 Å"], "other_endings": [], "bonding": "shortest distance across 2.56 Å (Mg–Cl, the film's atom first); contacts within 1.17 times their covalent radii and 0.7 Å of both atoms' shortest: Mg–Cl 4.1 per nm² at 2.56–2.60 Å, N–K 4.1 per nm² at 2.78–3.12 Å, Ca–K 2.0 per nm² at 2.98 Å, Mg–K 4.1 per nm² at 3.03–3.21 Å, Ca–Cl 2.0 per nm² at 3.09 Å, Ca–Pd 2.0 per nm² at 3.54–3.55 Å", "structure": {"cell_A": [[7.004, 0.0, 0.0], [0.0, 14.009, 0.0], [0.0, 0.0, 51.2]], "symbols": "K Pd Cl Cl Cl Cl K K Pd Cl Cl Cl Cl K K Pd Cl Cl Cl Cl K K Pd Cl Cl Cl Cl K K Pd Cl Cl Cl Cl K K Pd Cl Cl Cl Cl K K Pd Cl Cl Cl Cl K K Pd Cl Cl Cl Cl K K Pd Cl Cl Cl Cl K K Pd Cl Cl Cl Cl K Mg N Ca N Mg Mg N Ca N Mg Mg N Ca N Mg Mg N Ca N Mg Mg N Ca N Mg Mg N Ca N Mg Mg N Ca N Mg Mg N Ca N Mg Mg N Ca N Mg Mg N Ca N Mg Mg N Ca N Mg Mg N Ca N Mg Mg N Ca N Mg Mg N Ca N Mg Mg N Ca N Mg Mg N Ca N Mg Mg N Ca N Mg Mg N Ca N Mg Mg N Ca N Mg Mg N Ca N Mg Mg N Ca N Mg Mg N Ca N Mg Mg N Ca N Mg Mg N Ca N Mg Mg N Ca N Mg Mg N Ca N Mg Mg N Ca N Mg Mg N Ca N Mg", "substrate_atoms": 70, "positions_from_the_learned_potential_A": [[0.01, 3.5, 6.52], [7.0, 14.01, 8.26], [5.36, 5.36, 8.22], [1.64, 1.63, 8.22], [1.64, 5.36, 8.23], [5.36, 1.63, 8.2], [7.0, 3.5, 10.29], [3.5, 0.0, 10.18], [0.0, 0.0, 12.26], [5.37, 5.37, 12.26], [1.64, 1.64, 12.26], [1.64, 5.37, 12.26], [5.37, 1.64, 12.26], [0.0, 3.5, 14.26], [3.5, 0.0, 14.26], [0.0, 0.0, 16.27], [5.37, 5.37, 16.27], [1.64, 1.64, 16.27], [1.64, 5.37, 16.27], [5.37, 1.64, 16.27], [0.0, 3.5, 18.27], [3.5, 0.0, 18.27], [0.0, 0.0, 20.28], [5.37, 5.37, 20.28], [1.64, 1.64, 20.28], [1.64, 5.37, 20.28], [5.37, 1.64, 20.28], [0.01, 3.48, 22.19], [3.43, 0.04, 22.18], [6.58, 13.9, 24.39], [5.81, 5.12, 24.42], [1.22, 1.6, 24.21], [2.06, 5.17, 24.41], [5.07, 1.7, 24.56], [2.99, 13.97, 25.6], [0.01, 10.51, 6.52], [7.0, 7.0, 8.26], [5.36, 12.37, 8.22], [1.64, 8.64, 8.22], [1.64, 12.37, 8.23], [5.36, 8.63, 8.2], [7.0, 10.51, 10.29], [3.5, 7.01, 10.18], [0.0, 7.0, 12.26], [5.37, 12.37, 12.26], [1.64, 8.64, 12.26], [1.64, 12.37, 12.26], [5.37, 8.64, 12.26], [0.0, 10.51, 14.26], [3.5, 7.0, 14.26], [0.0, 7.0, 16.27], [5.37, 12.37, 16.27], [1.64, 8.64, 16.27], [1.64, 12.37, 16.27], [5.37, 8.64, 16.27], [0.0, 10.51, 18.27], [3.5, 7.0, 18.27], [0.0, 7.0, 20.28], [5.37, 12.37, 20.28], [1.64, 8.64, 20.28], [1.64, 12.37, 20.28], [5.37, 8.64, 20.28], [6.99, 10.47, 22.18], [3.56, 7.04, 22.17], [0.38, 6.9, 24.38], [4.91, 12.17, 24.41], [1.88, 8.71, 24.56], [1.16, 12.12, 24.42], [5.73, 8.6, 24.16], [3.97, 6.98, 25.6], [2.61, 4.38, 44.68], [0.86, 5.32, 44.15], [2.62, 7.48, 44.04], [2.61, 2.32, 43.72], [0.86, 3.28, 43.06], [0.86, 5.83, 42.13], [2.61, 6.81, 41.48], [0.86, 8.75, 41.25], [0.86, 3.74, 41.03], [2.61, 4.71, 40.42], [2.61, 7.21, 39.4], [0.86, 8.19, 38.76], [0.86, 3.16, 38.56], [2.61, 5.14, 38.37], [0.86, 6.12, 37.72], [0.86, 8.63, 36.7], [0.86, 2.61, 36.05], [2.61, 4.59, 35.86], [0.86, 6.57, 35.66], [2.61, 7.55, 35.02], [0.86, 3.05, 33.99], [2.61, 4.04, 33.34], [0.86, 6.01, 33.15], [2.61, 7.99, 32.96], [2.61, 1.97, 32.31], [2.59, 4.46, 31.25], [0.82, 5.45, 30.69], [2.55, 7.42, 30.41], [2.59, 2.42, 30.24], [0.76, 3.33, 29.62], [0.75, 5.83, 28.61], [2.51, 6.84, 27.98], [2.53, 1.91, 27.83], [0.76, 3.82, 27.63], [2.44, 4.73, 26.9], [4.36, 11.38, 44.68], [2.61, 12.32, 44.15], [4.37, 0.48, 44.04], [4.36, 9.32, 43.72], [2.61, 10.29, 43.06], [2.61, 12.84, 42.13], [4.36, 13.81, 41.48], [2.61, 1.75, 41.25], [2.61, 10.74, 41.03], [4.36, 11.71, 40.42], [4.36, 0.2, 39.4], [2.61, 1.19, 38.76], [2.61, 10.17, 38.56], [4.36, 12.15, 38.37], [2.61, 13.13, 37.72], [2.61, 1.63, 36.7], [2.61, 9.62, 36.05], [4.36, 11.59, 35.86], [2.61, 13.57, 35.66], [4.36, 0.54, 35.02], [2.61, 10.06, 33.99], [4.36, 11.04, 33.34], [2.61, 13.02, 33.15], [4.36, 0.98, 32.96], [4.36, 8.97, 32.31], [4.38, 11.47, 31.25], [2.64, 12.46, 30.68], [4.42, 0.42, 30.4], [4.39, 9.42, 30.25], [2.58, 10.35, 29.57], [2.7, 12.87, 28.59], [4.47, 13.84, 27.99], [4.44, 8.91, 27.83], [2.76, 10.91, 27.58], [4.54, 11.73, 26.9], [6.11, 4.38, 44.68], [4.36, 5.32, 44.15], [6.12, 7.48, 44.04], [6.11, 2.32, 43.72], [4.36, 3.28, 43.06], [4.36, 5.83, 42.13], [6.12, 6.81, 41.48], [4.36, 8.75, 41.25], [4.36, 3.74, 41.03], [6.11, 4.71, 40.42], [6.12, 7.21, 39.4], [4.36, 8.19, 38.76], [4.36, 3.16, 38.56], [6.11, 5.14, 38.37], [4.36, 6.12, 37.72], [4.36, 8.63, 36.7], [4.36, 2.61, 36.05], [6.12, 4.59, 35.86], [4.36, 6.57, 35.66], [6.12, 7.55, 35.02], [4.36, 3.05, 33.99], [6.11, 4.04, 33.34], [4.36, 6.01, 33.15], [6.11, 7.99, 32.96], [6.12, 1.97, 32.31], [6.07, 4.47, 31.3], [4.34, 5.46, 30.68], [6.09, 7.4, 30.43], [6.07, 2.4, 30.31], [4.39, 3.35, 29.56], [4.28, 5.86, 28.59], [6.03, 6.9, 27.99], [6.15, 1.53, 27.4], [4.22, 3.91, 27.58], [6.03, 4.64, 26.89], [0.86, 11.38, 44.68], [6.11, 12.32, 44.15], [0.86, 0.48, 44.04], [0.86, 9.32, 43.72], [6.11, 10.29, 43.06], [6.12, 12.84, 42.13], [0.86, 13.81, 41.48], [6.11, 1.75, 41.25], [6.12, 10.74, 41.03], [0.86, 11.71, 40.42], [0.86, 0.2, 39.4], [6.11, 1.19, 38.76], [6.12, 10.17, 38.56], [0.86, 12.15, 38.37], [6.12, 13.13, 37.72], [6.12, 1.63, 36.7], [6.11, 9.62, 36.05], [0.86, 11.59, 35.86], [6.11, 13.57, 35.66], [0.86, 0.54, 35.02], [6.12, 10.06, 33.99], [0.86, 11.04, 33.34], [6.12, 13.02, 33.15], [0.86, 0.98, 32.96], [0.86, 8.97, 32.31], [0.9, 11.48, 31.3], [6.16, 12.45, 30.69], [0.89, 0.4, 30.43], [0.9, 9.4, 30.31], [6.21, 10.33, 29.62], [6.22, 12.83, 28.61], [0.94, 13.9, 27.99], [0.83, 8.54, 27.41], [6.22, 10.82, 27.63], [0.95, 11.64, 26.89]], "relaxed_positions_A": [[0.01, 3.5, 6.52], [7.0, 14.01, 8.26], [5.36, 5.36, 8.22], [1.64, 1.63, 8.22], [1.64, 5.36, 8.23], [5.36, 1.63, 8.2], [7.0, 3.5, 10.29], [3.5, 0.0, 10.18], [0.0, 0.0, 12.26], [5.37, 5.37, 12.26], [1.64, 1.64, 12.26], [1.64, 5.37, 12.26], [5.37, 1.64, 12.26], [0.0, 3.5, 14.26], [3.5, 0.0, 14.26], [0.0, 0.0, 16.27], [5.37, 5.37, 16.27], [1.64, 1.64, 16.27], [1.64, 5.37, 16.27], [5.37, 1.64, 16.27], [0.0, 3.5, 18.27], [3.5, 0.0, 18.27], [0.0, 0.0, 20.28], [5.37, 5.37, 20.28], [1.64, 1.64, 20.28], [1.64, 5.37, 20.28], [5.37, 1.64, 20.28], [-0.0, 3.49, 22.22], [3.47, 0.04, 22.22], [6.61, 13.89, 24.34], [5.79, 5.12, 24.41], [1.27, 1.54, 24.05], [2.06, 5.18, 24.4], [5.12, 1.7, 24.54], [2.99, 14.0, 25.64], [0.01, 10.51, 6.52], [7.0, 7.0, 8.26], [5.36, 12.37, 8.22], [1.64, 8.64, 8.22], [1.64, 12.37, 8.23], [5.36, 8.63, 8.2], [7.0, 10.51, 10.29], [3.5, 7.01, 10.18], [0.0, 7.0, 12.26], [5.37, 12.37, 12.26], [1.64, 8.64, 12.26], [1.64, 12.37, 12.26], [5.37, 8.64, 12.26], [0.0, 10.51, 14.26], [3.5, 7.0, 14.26], [0.0, 7.0, 16.27], [5.37, 12.37, 16.27], [1.64, 8.64, 16.27], [1.64, 12.37, 16.27], [5.37, 8.64, 16.27], [0.0, 10.51, 18.27], [3.5, 7.0, 18.27], [0.0, 7.0, 20.28], [5.37, 12.37, 20.28], [1.64, 8.64, 20.28], [1.64, 12.37, 20.28], [5.37, 8.64, 20.28], [7.0, 10.49, 22.22], [3.53, 7.04, 22.22], [0.36, 6.89, 24.34], [4.92, 12.18, 24.4], [1.85, 8.7, 24.54], [1.18, 12.12, 24.42], [5.71, 8.55, 24.04], [3.98, 7.01, 25.64], [2.61, 4.38, 44.72], [0.86, 5.31, 44.2], [2.61, 7.48, 44.08], [2.61, 2.31, 43.76], [0.86, 3.28, 43.1], [0.86, 5.83, 42.17], [2.61, 6.8, 41.52], [0.86, 8.75, 41.29], [0.86, 3.73, 41.07], [2.61, 4.71, 40.46], [2.61, 7.2, 39.45], [0.86, 8.19, 38.8], [0.86, 3.16, 38.6], [2.61, 5.14, 38.41], [0.86, 6.12, 37.76], [0.86, 8.63, 36.74], [0.86, 2.61, 36.09], [2.61, 4.58, 35.9], [0.86, 6.56, 35.71], [2.61, 7.54, 35.06], [0.86, 3.05, 34.03], [2.61, 4.03, 33.38], [0.86, 6.01, 33.19], [2.61, 7.98, 33.0], [2.61, 1.96, 32.35], [2.59, 4.46, 31.3], [0.82, 5.44, 30.71], [2.55, 7.42, 30.46], [2.59, 2.39, 30.27], [0.76, 3.33, 29.65], [0.76, 5.83, 28.65], [2.51, 6.83, 27.99], [2.55, 1.91, 27.88], [0.76, 3.8, 27.65], [2.44, 4.73, 26.93], [4.36, 11.38, 44.72], [2.61, 12.32, 44.2], [4.37, 0.47, 44.08], [4.36, 9.32, 43.76], [2.61, 10.28, 43.1], [2.61, 12.83, 42.17], [4.36, 13.81, 41.52], [2.61, 1.74, 41.29], [2.61, 10.74, 41.07], [4.36, 11.71, 40.46], [4.36, 0.2, 39.45], [2.61, 1.18, 38.8], [2.61, 10.16, 38.6], [4.36, 12.14, 38.41], [2.61, 13.12, 37.76], [2.61, 1.62, 36.74], [2.61, 9.61, 36.09], [4.36, 11.59, 35.9], [2.61, 13.56, 35.71], [4.36, 0.54, 35.06], [2.61, 10.05, 34.03], [4.36, 11.03, 33.38], [2.61, 13.01, 33.19], [4.36, 0.98, 33.0], [4.36, 8.97, 32.35], [4.38, 11.46, 31.3], [2.63, 12.46, 30.7], [4.42, 0.42, 30.46], [4.39, 9.4, 30.27], [2.58, 10.35, 29.61], [2.7, 12.86, 28.63], [4.46, 13.83, 27.99], [4.43, 8.91, 27.89], [2.75, 10.91, 27.61], [4.54, 11.73, 26.93], [6.11, 4.38, 44.72], [4.36, 5.31, 44.2], [6.12, 7.48, 44.08], [6.11, 2.31, 43.76], [4.36, 3.28, 43.1], [4.36, 5.83, 42.17], [6.11, 6.8, 41.52], [4.36, 8.75, 41.29], [4.36, 3.73, 41.07], [6.11, 4.71, 40.46], [6.11, 7.2, 39.45], [4.36, 8.19, 38.8], [4.36, 3.16, 38.6], [6.11, 5.14, 38.41], [4.36, 6.12, 37.76], [4.36, 8.63, 36.74], [4.36, 2.61, 36.09], [6.11, 4.58, 35.9], [4.36, 6.56, 35.71], [6.11, 7.54, 35.06], [4.36, 3.05, 34.03], [6.11, 4.03, 33.38], [4.36, 6.01, 33.19], [6.11, 7.98, 33.0], [6.11, 1.96, 32.35], [6.08, 4.47, 31.35], [4.34, 5.45, 30.7], [6.09, 7.4, 30.48], [6.08, 2.36, 30.33], [4.39, 3.34, 29.61], [4.28, 5.86, 28.63], [6.03, 6.88, 27.99], [6.15, 1.53, 27.44], [4.22, 3.9, 27.61], [6.04, 4.66, 26.92], [0.86, 11.38, 44.72], [6.11, 12.32, 44.2], [0.86, 0.47, 44.08], [0.86, 9.32, 43.76], [6.11, 10.28, 43.1], [6.11, 12.83, 42.17], [0.86, 13.81, 41.52], [6.11, 1.74, 41.29], [6.11, 10.74, 41.07], [0.86, 11.71, 40.46], [0.86, 0.2, 39.45], [6.11, 1.18, 38.8], [6.11, 10.16, 38.6], [0.86, 12.14, 38.41], [6.11, 13.12, 37.76], [6.11, 1.62, 36.74], [6.11, 9.61, 36.09], [0.86, 11.59, 35.9], [6.11, 13.56, 35.71], [0.86, 0.54, 35.06], [6.11, 10.05, 34.03], [0.86, 11.03, 33.38], [6.11, 13.01, 33.19], [0.86, 0.98, 33.0], [0.86, 8.97, 32.35], [0.9, 11.47, 31.35], [6.16, 12.45, 30.71], [0.88, 0.4, 30.48], [0.9, 9.37, 30.33], [6.21, 10.33, 29.65], [6.21, 12.84, 28.65], [0.95, 13.88, 27.99], [0.83, 8.54, 27.45], [6.21, 10.81, 27.65], [0.94, 11.66, 26.93]], "largest_force_eV_per_A": 0.029}, "notes_on_the_results": {"warnings": ["K₂PdCl₄'s bare levels, and so the dipole, are those of its partly filled plane, and may be far from a real surface's. So may the line-up, where the crystals hardly bond.", "In r²SCAN's narrower gaps the two crystals' bands overlap, so charge that passes between them may make the offsets too small."]}, "run_times": ["structure search with the learned potential PET-MAD and D3 (210 atoms): 389 s on 16 vCPUs (AMD EPYC).", "r²SCAN+rVV10 potentials and edges of a bulk crystal in our DFT code, 2 runs (5 to 7 atoms): 5 to 6 s each on 16 vCPUs (AMD EPYC, Intel Xeon).", "HSE06 band edges of a bulk crystal in our DFT code, 2 runs (5 to 7 atoms): 5 to 6 s each on 16 vCPUs (AMD EPYC).", "r²SCAN+rVV10 relaxation of a slab in our DFT code, 3 runs (70 to 210 atoms): 111 to 1,317 s each on 16 vCPUs (Intel Xeon).", "r²SCAN+rVV10 single point of a slab in our DFT code, 3 runs (70 to 210 atoms): 72 to 724 s each on 16 vCPUs (Intel Xeon)."]}